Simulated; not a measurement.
{"formula": "LiAc(CO3)2", "space_group": "C2/c", "property": "elastic stiffness", "method": {"name": "r²SCAN, from the stresses under strains of about 1% with the atoms relaxed, at 0 K", "program": "dft", "known_error": "In our tests of r²SCAN on semiconductors and insulators without moments, the bulk modulus was typically 6% from the measured one (167 crystals), and the shear modulus 4%, mostly too high (57)."}, "notes": ["The constants are the independent ones, in Voigt's notation, with x along a and y in the plane of a and b.", "The first three moduli are a polycrystal's, as Hill's means of Reuss's and Voigt's bounds, and they give the sound speeds and the Debye temperature. The hydrostatic bulk modulus is a single crystal's, in the limit of zero pressure. The minimum conductivity is Cahill's estimate of what vibrations alone would carry in the same solid fully disordered, at high temperature, and isn't the crystal's.", "An elastically stable crystal can still have unstable vibrations.", "The values leave out spin–orbit coupling.", "The remaining notes are on the crystal's structure and ground state.", "The gap in r²SCAN is typically 20 to 30% too narrow, by our tests."], "values": {"bulk_modulus_GPa": 91.4, "shear_modulus_GPa": 35.4, "young_modulus_GPa": 94.0, "poisson_ratio": 0.33, "elastically_stable": true, "elastic_constants_GPa": {"C11": 136, "C12": 80.4, "C13": 71.3, "C22": 125, "C23": 72.4, "C33": 137, "C44": 43.2, "C55": 43.5, "C66": 47.4, "C15": 19.6, "C25": 7.5, "C35": 18.6, "C46": 21.4}, "density_g_per_cm3": 4.89, "hydrostatic_bulk_modulus_GPa": 88.7, "bulk_modulus_bounds_GPa": [88.7, 94.1], "shear_modulus_bounds_GPa": [32.3, 38.4], "universal_anisotropy_index": 1.0, "bulk_over_shear_modulus": 2.58, "young_moduli_along_x_y_z_GPa": [75.1, 67.6, 85.3], "linear_compressibilities_along_x_y_z_per_TPa": [3.75, 3.46, 4.07], "longitudinal_sound_speed_km_per_s": 5.32, "transverse_sound_speed_km_per_s": 2.69, "mean_sound_speed_km_per_s": 3.02, "debye_temperature_K": 392, "minimum_lattice_thermal_conductivity_W_per_m_K": 1.1}, "structure": {"cell": {"a": 10.487, "b": 8.003, "c": 7.026, "beta": 125.43}, "sites": [["Li", "4e", 0, 0.2482, 0.25], ["Ac", "4e", 0, 0.8037, 0.25], ["C", "8f", 0.2339, 0.4373, 0.6248], ["O", "8f", 0.1221, 0.091, 0.2003], ["O", "8f", 0.1275, 0.3283, 0.5583], ["O", "8f", 0.2043, 0.4224, 0.0189]], "relaxed_in": "r²SCAN", "starting_structure": "a guess, made by putting other elements into another crystal's structure, and relaxing or resizing it with learned potentials"}, "ground_state": {"method": "r²SCAN", "program": "dft", "energy_above_hull_meV_per_atom": 0, "magnetic_order": "none"}, "run_times": {"this_property": ["r²SCAN relaxation in a fixed cell for the elastic constants, 9 runs (20 atoms, 80 k-points): from 24 s (8 steps) to 2.1 min (11 steps) on 16 vCPUs, summing to 12 min."]}}